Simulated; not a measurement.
{"material": "P-3m1 CaCd₂P₂(0001) on Pmn2₁ Cu₂ZnSiS₄(010)", "family": "junctions of semiconductors and insulators", "design": {"substrate": "Cu2ZnSiS4", "film": "CaCd2P2", "fit": 1}, "method": "One abrupt interface between two stoichiometric slabs in vacuum, at 0 K, with the film strained to the substrate. Indices are on the axes of each space group's standard setting. Each crystal was relaxed beforehand in r²SCAN+rVV10 in VASP. The learned potential PET-MAD ranked its faces and endings, and with D3 chose the arrangement, and but for magnetic metals and some other magnets set the film's thinning and inner displacements and each slab's far face, which DFT holds as they are. r²SCAN+rVV10 in our DFT code (PAW, 480 eV, dipole correction) relaxed up to 6 Å on each side of the interface, and the same atoms of each slab alone, for up to three pairs of endings. The values are those of the pair with the highest work of separation less the cost of its two cuts, which is the potential's less what the bare slabs gain in DFT. Band edges are those of the unstrained bulk crystals in HSE06, plus any spin–orbit shift from r²SCAN in VASP, lined up by the atoms' potentials in each slab's middle, and followed to the interface along any field there.", "check_against_measurements": {"summary": "The valence offsets were compared with published measurements on 103 pairs, whatever face was measured, and the conduction offsets on 40, many of them derived from measured gaps. They were 0.91 and 0.93 eV off (root mean square). Half of the valence offsets were within 0.38 eV, but 19 missed by over 1 eV, and the worst by 3.9 eV. Sorted afterwards, those with a face that is said to be made neutral by a partly filled plane, or with a warning of a field, did no better than predicting no change, and those with a gap of over 6 eV were about 1.2 eV off. The work and the dipole are unchecked. About a fifth of the library was added after this comparison: most of its magnets, ordered alloys and semimetals, every crystal of over 24 atoms, and those with Pr, Nd or a noble gas.", "properties": {"valence offset": {"bar": "missed, with a mean error in a change of 0.92 eV, against a bar of 0.35 and 1.76 for predicting no change", "least_change_taken_as_resolved": "0.95 eV"}, "conduction offset": {"bar": "missed, with a mean error in a change of 0.70 eV, against a bar of 0.35 and 1.42 for predicting no change", "least_change_taken_as_resolved": "0.95 eV"}}}, "warnings": ["Nothing tests how far the two crystals would react in time, or whether this interface could be grown. Other faces, endings or oxygen contents can give very different values."], "caution": "Some of these results are doubtful; see the notes after them.", "substrate": {"formula": "Cu2ZnSiS4", "space_group": "Pmn2_1", "lattice_lengths_A": [7.283, 6.384, 6.099], "face": "(010)", "cells_in_the_ending": 1, "outer_planes_before_relaxing": "Cu₂S₂, ZnSiS₂ at 1.1 Å", "on_the_relaxed_bare_face": "each element's outermost atom lies at a depth of 0.0 Å for S, 0.7 Å for Cu, 1.1 Å for Si and 1.2 Å for Zn", "hse06_gap_eV": 2.7, "r2scan_rvv10_gap_without_spin_orbit_coupling_eV": 1.81, "spin_orbit_coupling_included": true, "bare_ionisation_energy_eV": 5.8, "bare_electron_affinity_eV": 3.1}, "film": {"formula": "CaCd2P2", "space_group": "P-3m1", "lattice_lengths_A": [4.277, 4.277, 7.011], "face": "(0001)", "cells_in_the_ending": 1, "outer_planes_before_relaxing": "Cd, P at 0.9 Å, Ca at 2.5 Å", "on_the_relaxed_bare_face": "each element's outermost atom lies at a depth of 0.0 Å for Cd, 0.7 Å for P and 2.5 Å for Ca", "note": "The lattice lengths are the unstrained crystal's, and the bare levels the strained film's.", "hse06_gap_eV": 1.62, "r2scan_rvv10_gap_without_spin_orbit_coupling_eV": 1.33, "spin_orbit_coupling_included": true, "bare_ionisation_energy_eV": 4.05, "bare_electron_affinity_eV": 2.43}, "fit": "6 cells of CaCd₂P₂(0001) on 2 of Cu₂ZnSiS₄(010), with [1-100] along [100], in 88.8 Å² and 216 atoms; the film is strained by −1.7% and −5.0% in the plane and +2.4% along its normal", "values": {"valence_offset_eV": 1.2, "conduction_offset_eV": 0.12, "work_of_separation_J_per_m2": 0.68, "shortest_distance_across_A": 2.16, "interface_dipole_eV": -0.56, "alignment": "between types I and II, as the two conduction edges are nearly level"}, "standard_errors": {}, "definitions": {"valence_offset_eV": "The film's valence edge less the substrate's.", "conduction_offset_eV": "The film's conduction edge less the substrate's.", "work_of_separation_J_per_m2": "The energy to part the interface into two relaxed slabs, with the film still strained.", "shortest_distance_across_A": "The shortest distance between an atom of the substrate and one of the film.", "interface_dipole_eV": "How far joining raises the film's levels against the substrate's, from where a common vacuum level puts them."}, "search": ["the learned potential PET-MAD, with D3's dispersion, relaxed 32 placings, and has a work of separation of 0.76 J/m² for this one", "Cu₂ZnSiS₄ ends, before relaxing and in one cell of its face, in Cu₂S₂, ZnSiS₂ at 1.1 Å", "CaCd₂P₂ ends, before relaxing and in one cell of its face, in Cd, P at 0.9 Å, Ca at 2.5 Å"], "other_endings": [], "bonding": "shortest distance across 2.16 Å (P–Cu, the film's atom first); contacts within 1.17 times their covalent radii and 0.7 Å of both atoms' shortest: P–Cu 2.3 per nm² at 2.16–2.25 Å, Cd–S 4.5 per nm² at 2.67–2.77 Å, Cd–Cu 3.4 per nm² at 2.71–2.83 Å", "structure": {"cell_A": [[0.0, 7.283, 0.0], [-12.197, 0.0, 0.0], [0.0, 0.0, 60.48]], "symbols": "S S Cu Cu S Si Zn S S Zn Si S Cu Cu S S S S Cu Cu S Si Zn S S Zn Si S Cu Cu S S S S Cu Cu S Si Zn S S Zn Si S Cu Cu S S S S Cu Cu S Si Zn S S Zn Si S Cu Cu S S S S Cu Cu S Si Zn S S Zn Si S Cu Cu S S S S Cu Cu S Si Zn S S Zn Si S Cu Cu S S Cd P Ca P Cd Cd P Ca P Cd Cd P Ca P Cd Cd P Ca P Cd Cd P Ca P Cd Cd P Ca P Cd Cd P Ca P Cd Cd P Ca P Cd Cd P Ca P Cd Cd P Ca P Cd Cd P Ca P Cd Cd P Ca P Cd Cd P Ca P Cd Cd P Ca P Cd Cd P Ca P Cd Cd P Ca P Cd Cd P Ca P Cd Cd P Ca P Cd Cd P Ca P Cd Cd P Ca P Cd Cd P Ca P Cd Cd P Ca P Cd Cd P Ca P Cd Cd P Ca P Cd", "substrate_atoms": 96, "positions_from_the_learned_potential_A": [[-5.39, 1.73, 7.21], [-5.38, 5.56, 7.21], [-3.31, 1.82, 7.9], [-3.31, 5.46, 7.91], [-2.08, 7.28, 8.23], [-6.02, 0.0, 8.3], [-5.96, 3.65, 8.44], [-2.25, 3.64, 8.57], [-5.34, 0.0, 10.35], [-3.0, 0.0, 10.39], [-3.0, 3.64, 10.58], [-5.14, 3.64, 10.62], [-0.01, 1.79, 11.53], [-0.01, 5.5, 11.53], [-2.27, 1.9, 11.59], [-2.27, 5.39, 11.59], [-5.33, 1.73, 13.69], [-5.33, 5.55, 13.69], [-3.07, 1.84, 13.74], [-3.07, 5.44, 13.74], [-2.1, 0.0, 14.68], [-6.05, 0.0, 14.74], [-6.06, 3.64, 14.86], [-2.3, 3.64, 14.91], [-5.35, 0.0, 16.75], [-3.01, 0.0, 16.8], [-3.0, 3.64, 16.92], [-5.14, 3.64, 16.98], [-0.02, 1.8, 17.92], [-0.02, 5.48, 17.92], [-2.28, 1.91, 17.97], [-2.28, 5.37, 17.97], [-5.35, 1.74, 20.1], [-5.34, 5.54, 20.07], [-3.09, 1.8, 20.09], [-3.07, 5.42, 20.11], [-2.1, 7.26, 21.03], [-6.07, 7.27, 21.1], [-6.0, 3.66, 21.34], [-2.37, 3.59, 21.29], [-5.28, 7.2, 23.1], [-2.93, 0.07, 23.16], [-3.04, 3.58, 23.33], [-5.16, 3.76, 23.52], [-11.77, 3.5, 25.36], [-0.08, 5.38, 23.69], [-2.27, 1.91, 24.39], [-2.23, 5.36, 24.25], [-11.49, 1.73, 7.21], [-11.48, 5.56, 7.21], [-9.41, 1.82, 7.9], [-9.41, 5.46, 7.91], [-8.18, 7.28, 8.23], [-12.12, 0.0, 8.3], [-12.06, 3.65, 8.44], [-8.34, 3.64, 8.57], [-11.44, 0.0, 10.35], [-9.1, 0.0, 10.39], [-9.1, 3.64, 10.58], [-11.24, 3.64, 10.62], [-6.1, 1.79, 11.53], [-6.1, 5.5, 11.53], [-8.37, 1.9, 11.59], [-8.37, 5.39, 11.59], [-11.43, 1.73, 13.69], [-11.43, 5.55, 13.69], [-9.17, 1.84, 13.74], [-9.17, 5.44, 13.74], [-8.19, 0.0, 14.68], [-12.15, 0.0, 14.74], [-12.16, 3.64, 14.86], [-8.4, 3.64, 14.91], [-11.44, 0.0, 16.75], [-9.11, 0.0, 16.8], [-9.1, 3.64, 16.92], [-11.24, 3.64, 16.98], [-6.12, 1.8, 17.92], [-6.12, 5.48, 17.92], [-8.38, 1.91, 17.97], [-8.38, 5.37, 17.97], [-11.43, 1.73, 20.07], [-11.44, 5.56, 20.09], [-9.16, 1.88, 20.12], [-9.18, 5.45, 20.1], [-8.21, 0.01, 21.03], [-12.15, 0.01, 21.14], [-0.05, 3.63, 21.16], [-8.34, 3.68, 21.25], [-11.49, 0.11, 23.16], [-9.19, 0.03, 23.11], [-9.01, 3.73, 23.26], [-11.15, 3.5, 23.27], [-6.17, 1.81, 23.84], [-6.43, 6.63, 25.0], [-8.35, 1.94, 24.24], [-8.44, 5.47, 24.39], [-5.82, 7.22, 53.27], [-3.79, 1.19, 52.61], [-3.79, 6.03, 50.81], [-5.82, 7.25, 49.11], [-3.79, 1.22, 48.22], [-5.82, 7.23, 46.29], [-3.79, 1.19, 45.38], [-3.79, 6.05, 43.67], [-5.82, 7.26, 41.95], [-3.79, 1.22, 41.04], [-5.82, 7.23, 39.11], [-3.79, 1.19, 38.2], [-3.79, 6.05, 36.48], [-5.82, 7.26, 34.77], [-3.79, 1.22, 33.85], [-5.82, 7.23, 31.93], [-3.8, 1.19, 31.05], [-3.8, 6.05, 29.29], [-5.79, 7.23, 27.08], [-3.68, 1.32, 26.62], [-9.89, 7.22, 53.27], [-7.86, 1.19, 52.61], [-7.86, 6.03, 50.81], [-9.89, 7.25, 49.11], [-7.86, 1.22, 48.22], [-9.89, 7.23, 46.29], [-7.85, 1.19, 45.38], [-7.86, 6.05, 43.67], [-9.89, 7.26, 41.95], [-7.86, 1.22, 41.04], [-9.89, 7.23, 39.11], [-7.85, 1.19, 38.2], [-7.86, 6.05, 36.48], [-9.89, 7.26, 34.77], [-7.86, 1.22, 33.85], [-9.89, 7.23, 31.93], [-7.85, 1.19, 31.05], [-7.85, 6.06, 29.31], [-9.89, 0.01, 27.67], [-7.92, 1.33, 26.82], [-7.86, 3.58, 53.27], [-5.82, 4.83, 52.61], [-5.82, 2.39, 50.81], [-7.86, 3.61, 49.11], [-5.82, 4.86, 48.22], [-7.86, 3.59, 46.29], [-5.82, 4.83, 45.38], [-5.82, 2.4, 43.67], [-7.86, 3.62, 41.95], [-5.82, 4.86, 41.04], [-7.86, 3.59, 39.11], [-5.82, 4.83, 38.2], [-5.82, 2.4, 36.48], [-7.86, 3.62, 34.77], [-5.82, 4.86, 33.85], [-7.86, 3.59, 31.93], [-5.82, 4.84, 31.05], [-5.81, 2.43, 29.32], [-7.84, 3.65, 27.8], [-5.8, 4.66, 26.75], [-1.76, 7.22, 53.27], [-11.92, 1.19, 52.61], [-11.92, 6.03, 50.81], [-1.76, 7.25, 49.11], [-11.92, 1.22, 48.22], [-1.76, 7.23, 46.29], [-11.92, 1.19, 45.38], [-11.92, 6.05, 43.67], [-1.76, 7.26, 41.95], [-11.92, 1.22, 41.04], [-1.76, 7.23, 39.11], [-11.92, 1.19, 38.2], [-11.92, 6.05, 36.48], [-1.76, 7.26, 34.77], [-11.92, 1.22, 33.85], [-1.76, 7.23, 31.93], [-11.92, 1.2, 31.06], [-11.92, 6.08, 29.33], [-1.78, 0.0, 27.72], [-11.95, 1.13, 26.83], [-11.92, 3.58, 53.27], [-9.89, 4.83, 52.61], [-9.89, 2.39, 50.81], [-11.92, 3.61, 49.11], [-9.89, 4.86, 48.22], [-11.92, 3.59, 46.29], [-9.89, 4.83, 45.38], [-9.89, 2.4, 43.67], [-11.92, 3.62, 41.95], [-9.89, 4.86, 41.04], [-11.92, 3.59, 39.11], [-9.89, 4.83, 38.2], [-9.89, 2.4, 36.48], [-11.92, 3.62, 34.77], [-9.89, 4.86, 33.85], [-11.92, 3.59, 31.93], [-9.89, 4.84, 31.05], [-9.87, 2.4, 29.35], [-11.9, 3.64, 27.51], [-9.75, 4.95, 26.74], [-3.79, 3.58, 53.27], [-1.76, 4.83, 52.61], [-1.76, 2.39, 50.81], [-3.79, 3.61, 49.11], [-1.76, 4.86, 48.22], [-3.79, 3.59, 46.29], [-1.76, 4.83, 45.38], [-1.76, 2.4, 43.67], [-3.79, 3.62, 41.95], [-1.76, 4.86, 41.04], [-3.79, 3.59, 39.11], [-1.76, 4.83, 38.2], [-1.76, 2.4, 36.48], [-3.79, 3.62, 34.77], [-1.76, 4.86, 33.85], [-3.79, 3.59, 31.93], [-1.76, 4.84, 31.05], [-1.78, 2.39, 29.35], [-3.78, 3.61, 27.74], [-1.84, 4.93, 26.82]], "relaxed_positions_A": [[-5.39, 1.73, 7.21], [-5.38, 5.56, 7.21], [-3.31, 1.82, 7.9], [-3.31, 5.46, 7.91], [-2.08, 7.28, 8.23], [-6.02, 0.0, 8.3], [-5.96, 3.65, 8.44], [-2.25, 3.64, 8.57], [-5.34, 0.0, 10.35], [-3.0, 0.0, 10.39], [-3.0, 3.64, 10.58], [-5.14, 3.64, 10.62], [-0.01, 1.79, 11.53], [-0.01, 5.5, 11.53], [-2.27, 1.9, 11.59], [-2.27, 5.39, 11.59], [-5.33, 1.73, 13.69], [-5.33, 5.55, 13.69], [-3.07, 1.84, 13.74], [-3.07, 5.44, 13.74], [-2.1, 0.0, 14.68], [-6.05, 0.0, 14.74], [-6.06, 3.64, 14.86], [-2.3, 3.64, 14.91], [-5.35, 0.0, 16.75], [-3.01, 0.0, 16.8], [-3.0, 3.64, 16.92], [-5.14, 3.64, 16.98], [-0.02, 1.8, 17.92], [-0.02, 5.48, 17.92], [-2.28, 1.91, 17.97], [-2.28, 5.37, 17.97], [-5.35, 1.74, 20.09], [-5.33, 5.54, 20.07], [-3.1, 1.81, 20.1], [-3.08, 5.43, 20.11], [-2.1, 7.27, 21.03], [-6.07, 7.27, 21.11], [-6.02, 3.66, 21.33], [-2.37, 3.6, 21.28], [-5.3, 7.2, 23.11], [-2.95, 0.06, 23.18], [-3.04, 3.58, 23.33], [-5.16, 3.76, 23.5], [-11.75, 3.5, 25.4], [-0.1, 5.39, 23.72], [-2.26, 1.91, 24.38], [-2.25, 5.36, 24.26], [-11.49, 1.73, 7.21], [-11.48, 5.56, 7.21], [-9.41, 1.82, 7.9], [-9.41, 5.46, 7.91], [-8.18, 7.28, 8.23], [-12.12, 0.0, 8.3], [-12.06, 3.65, 8.44], [-8.34, 3.64, 8.57], [-11.44, 0.0, 10.35], [-9.1, 0.0, 10.39], [-9.1, 3.64, 10.58], [-11.24, 3.64, 10.62], [-6.1, 1.79, 11.53], [-6.1, 5.5, 11.53], [-8.37, 1.9, 11.59], [-8.37, 5.39, 11.59], [-11.43, 1.73, 13.69], [-11.43, 5.55, 13.69], [-9.17, 1.84, 13.74], [-9.17, 5.44, 13.74], [-8.19, 0.0, 14.68], [-12.15, 0.0, 14.74], [-12.16, 3.64, 14.86], [-8.4, 3.64, 14.91], [-11.44, 0.0, 16.75], [-9.11, 0.0, 16.8], [-9.1, 3.64, 16.92], [-11.24, 3.64, 16.98], [-6.12, 1.8, 17.92], [-6.12, 5.48, 17.92], [-8.38, 1.91, 17.97], [-8.38, 5.37, 17.97], [-11.43, 1.73, 20.07], [-11.44, 5.55, 20.08], [-9.16, 1.87, 20.12], [-9.19, 5.47, 20.1], [-8.21, 0.01, 21.04], [-12.16, 0.01, 21.14], [-0.05, 3.63, 21.19], [-8.36, 3.69, 21.25], [-11.5, 0.1, 23.15], [-9.19, 0.02, 23.13], [-9.02, 3.73, 23.27], [-11.17, 3.51, 23.29], [-6.18, 1.82, 23.86], [-6.43, 6.62, 25.03], [-8.36, 1.93, 24.24], [-8.43, 5.46, 24.39], [-5.81, 7.23, 53.35], [-3.78, 1.19, 52.69], [-3.77, 6.04, 50.89], [-5.81, 7.26, 49.19], [-3.77, 1.22, 48.3], [-5.81, 7.24, 46.37], [-3.77, 1.2, 45.46], [-3.77, 6.05, 43.74], [-5.81, 7.26, 42.03], [-3.77, 1.22, 41.12], [-5.81, 7.24, 39.19], [-3.77, 1.2, 38.28], [-3.77, 6.05, 36.56], [-5.81, 7.26, 34.85], [-3.77, 1.22, 33.93], [-5.81, 7.24, 32.01], [-3.78, 1.19, 31.1], [-3.78, 6.05, 29.36], [-5.77, 7.23, 27.09], [-3.66, 1.32, 26.66], [-9.87, 7.23, 53.35], [-7.84, 1.19, 52.69], [-7.84, 6.04, 50.89], [-9.87, 7.26, 49.19], [-7.84, 1.22, 48.3], [-9.87, 7.24, 46.37], [-7.84, 1.2, 45.46], [-7.84, 6.05, 43.74], [-9.87, 7.26, 42.03], [-7.84, 1.22, 41.12], [-9.87, 7.24, 39.19], [-7.84, 1.2, 38.28], [-7.84, 6.05, 36.56], [-9.87, 7.26, 34.85], [-7.84, 1.22, 33.93], [-9.87, 7.24, 32.01], [-7.83, 1.19, 31.1], [-7.84, 6.06, 29.38], [-9.87, -0.0, 27.71], [-7.91, 1.32, 26.85], [-7.84, 3.59, 53.35], [-5.81, 4.83, 52.69], [-5.81, 2.4, 50.89], [-7.84, 3.62, 49.19], [-5.81, 4.87, 48.3], [-7.84, 3.6, 46.37], [-5.81, 4.84, 45.46], [-5.81, 2.41, 43.74], [-7.84, 3.62, 42.03], [-5.81, 4.87, 41.12], [-7.84, 3.6, 39.19], [-5.81, 4.84, 38.28], [-5.81, 2.41, 36.56], [-7.84, 3.62, 34.85], [-5.81, 4.87, 33.93], [-7.84, 3.6, 32.01], [-5.8, 4.85, 31.11], [-5.79, 2.45, 29.4], [-7.82, 3.65, 27.82], [-5.77, 4.65, 26.78], [-1.74, 7.23, 53.35], [-11.91, 1.19, 52.69], [-11.9, 6.04, 50.89], [-1.74, 7.26, 49.19], [-11.9, 1.22, 48.3], [-1.74, 7.24, 46.37], [-11.9, 1.2, 45.46], [-11.9, 6.05, 43.74], [-1.74, 7.26, 42.03], [-11.9, 1.22, 41.12], [-1.74, 7.24, 39.19], [-11.9, 1.2, 38.28], [-11.9, 6.05, 36.56], [-1.74, 7.26, 34.85], [-11.9, 1.22, 33.93], [-1.74, 7.24, 32.01], [-11.9, 1.2, 31.12], [-11.9, 6.09, 29.4], [-1.76, 0.01, 27.75], [-11.92, 1.11, 26.86], [-11.91, 3.59, 53.35], [-9.87, 4.83, 52.69], [-9.87, 2.4, 50.89], [-11.9, 3.62, 49.19], [-9.87, 4.87, 48.3], [-11.9, 3.6, 46.37], [-9.87, 4.84, 45.46], [-9.87, 2.41, 43.74], [-11.9, 3.62, 42.03], [-9.87, 4.87, 41.12], [-11.9, 3.6, 39.19], [-9.87, 4.84, 38.28], [-9.87, 2.41, 36.56], [-11.9, 3.62, 34.85], [-9.87, 4.87, 33.93], [-11.9, 3.6, 32.01], [-9.87, 4.84, 31.1], [-9.85, 2.4, 29.41], [-11.88, 3.64, 27.55], [-9.74, 4.94, 26.77], [-3.77, 3.59, 53.35], [-1.74, 4.83, 52.69], [-1.74, 2.4, 50.89], [-3.77, 3.62, 49.19], [-1.74, 4.87, 48.3], [-3.77, 3.6, 46.37], [-1.74, 4.84, 45.46], [-1.74, 2.41, 43.74], [-3.77, 3.62, 42.03], [-1.74, 4.87, 41.12], [-3.77, 3.6, 39.19], [-1.74, 4.84, 38.28], [-1.74, 2.41, 36.56], [-3.77, 3.62, 34.85], [-1.74, 4.87, 33.93], [-3.77, 3.6, 32.01], [-1.74, 4.84, 31.1], [-1.76, 2.39, 29.4], [-3.76, 3.61, 27.77], [-1.82, 4.93, 26.86]], "largest_force_eV_per_A": 0.03}, "notes_on_the_results": {"warnings": ["In the slab of CaCd₂P₂, the elements' potentials have shifted from the bulk's by amounts that differ by 0.28 eV, and their mean places its edges.", "The joined cell has rearranged, moving an atom of Cu in Cu₂ZnSiS₄ by 2.1 Å, and another search could end elsewhere.", "The crystals have begun to react or mix, and the values include that. These atoms have lost at least half of their shortest bonds to their own crystal, and are bonded to the other: 1 Cu of Cu₂ZnSiS₄ (from S to P)."]}, "run_times": ["structure search with the learned potential PET-MAD and D3 (216 atoms): 523 s on 16 vCPUs (AMD EPYC).", "r²SCAN+rVV10 potentials and edges of a bulk crystal in our DFT code, 2 runs (5 to 16 atoms): 6 to 27 s each on 16 vCPUs (AMD EPYC).", "HSE06 band edges of a bulk crystal in our DFT code, 2 runs (5 to 16 atoms): 10 to 15 s each on 16 vCPUs (AMD EPYC).", "r²SCAN+rVV10 relaxation of a slab in our DFT code, 3 runs (96 to 216 atoms): 69 to 731 s each on 16 vCPUs (AMD EPYC, Intel Xeon).", "r²SCAN+rVV10 single point of a slab in our DFT code, 3 runs (96 to 216 atoms): 51 to 857 s each on 16 vCPUs (AMD EPYC)."]}